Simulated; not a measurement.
{"formula": "Ce2UOs3", "space_group": "R-3m", "property": "Bader charges", "method": {"name": "r²SCAN, with Bader's analysis of the density", "program": "our DFT code", "known_error": "In our tests on over 100 crystals, our DFT code's and VASP's mean charges of an element differed by 0.01 e in the median, and by about 0.3 e at most, in perchlorates, where our DFT code's match a calculation with all the electrons."}, "notes": ["A Bader charge is not an oxidation state: in a salt it's usually smaller, and in an alloy it also counts how the atoms share the space.", "Our own script averages the atoms' charges, and gives any maximum of the density on a bond between two like atoms of a non-metal or metalloid to those atoms.", "Electrons between the atoms, as in an electride, count as an atom's unless the density has a maximum there.", "The values leave out spin–orbit coupling.", "The remaining notes are on the crystal's structure and ground state.", "r²SCAN leaves the 4f electron of trivalent Ce at the Fermi level, which can make an insulator a metal. A partly filled 4f shell has several states in r²SCAN, and a calculation can end in one that is up to 0.1 eV per atom above the lowest.", "DFT can miss strong correlation in the 5f bands of uranium, so the real states at the Fermi level may be quite different."], "values": {"mean_charges_e": {"Ce": 1.27, "U": 0.7, "Os": -1.08}, "mean_basin_volumes_Å3": {"Ce": 18.6, "U": 18.7, "Os": 20.8}}, "structure": {"cell": {"a": 5.788, "c": 12.231}, "sites": [["Ce", "6c", 0, 0, 0.3791], ["U", "3a", 0, 0, 0], ["Os", "9d", 0.5, 0, 0.5]], "relaxed_in": "r²SCAN", "starting_structure": "a guess, made by putting other elements into another crystal's structure, and relaxing or resizing it with learned potentials"}, "ground_state": {"method": "r²SCAN", "program": "our DFT code", "energy_above_hull_meV_per_atom": 0, "magnetic_order": "none"}, "run_times": {"this_property": ["Our DFT code, r²SCAN single point with Bader charges (6 atoms, 784 k-points): 65 s on 4 vCPUs (Intel Xeon)."]}}